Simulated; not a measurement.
{"property": "nucleation of a metal on a surface: a small cluster, flat against heaped", "metal": "Ir", "atoms": 4, "substrate": "bare monoclinic ZrO₂(-111)", "series": ["Ir clusters on bare monoclinic ZrO₂(-111), by the number of atoms", "Clusters of 4 atoms on bare monoclinic ZrO₂(-111), by the metal", "Clusters of 4 Ir atoms, by the substrate"], "slab": "The slab was cut from the bulk crystal, with 3 trilayers, of which the lowest is held. Its back is bare and relaxed. Its cell has 108 atoms.", "method": "Plane-wave PAW DFT, with a dipole correction, a 2×2 k-mesh and 0.03 eV of Gaussian smearing, from which the energies are extrapolated to none. r²SCAN+rVV10 (cutoff 570 eV) chose the structures. PBEsol (510 eV) and rev-vdW-DF2 (510 eV) relaxed those again wherever they give a value, with no wider search. All are on r²SCAN+rVV10's lattice. HSE06+D3(BJ) (510 eV) gives single points on r²SCAN+rVV10's structures. In the DFT code each final energy had a search for lower electronic states with collinear spins, which doesn't try every magnetic order. There is no spin–orbit, zero-point or thermal term, and no vibrations were calculated. The free atom is in each method's lowest state, which needn't be the real atom's.", "search": "The learned potentials PET-MAD-S v1.6.0 and PET-OMat-S v1.0.0 (with D3) and a third one relaxed 490 random, grown and altered starts, and any that split or came within 4.3 Å of its periodic image was dropped. r²SCAN+rVV10 at 450 eV on a 1×1 k-mesh shifted off Γ began to relax 23 of their low structures, and went on with 9, of which 3 had the full settings. A potential also chose some of the relaxations' steps, but every structure here ends on DFT's own forces (at most 0.06 eV/Å, or 0.08 in the other relaxed methods).", "definitions": "A cluster is heaped if an atom sits on top of others, or stands over 1.2 Å above one and clearly further from the slab, so an upright one counts. Any other is called flat, and can be tilted, puckered or even three-dimensional. Either may be a saddle. One under which a bond of the slab has parted counts apart, as reacted. Reactions, alloying and defects weren't searched for. But for their difference, the energies are of the lower of flat and heaped, and a positive binding is a gain.", "known_errors": "This method missed our own marks against measurements. In r²SCAN+rVV10, dimers' binding on metals had a median error of 47% (0.09 eV; always guessing the measured median gives 34%), too strong in 6 of 14, with the right sign in 10 of 11 changes over 0.1 eV. Lone atoms' binding, nearly all on metals, had a median error of 26% (0.53 eV; always guessing the measured median gives 15%), too strong in 21 of 26, with the right sign in 48 of 62 changes over 0.1 eV. Whether the flat cluster of six is the lower gave the observed wetting in 50 of 59 pairs, and wrongly said 'wets' in 9 and 'does not wet' in 0, while guessing that metals alone are wetted gets 50. No nitride, silica or passivated face was among these. A search of twice the effort from another seed, on 25 random pairs of this sort, ended over 0.1 eV lower for 8 of 129 structures and as much higher for 1 (by at most 1.2 eV, or 11% of that one's binding against free atoms). It found 6 forms that the first hadn't, and missed 3. With a denser mesh (and a metal one layer thicker) or a wider sheet, the binding per atom of 12 clusters of four against free atoms moved by at most 0.09 eV (2%). Heaped less flat moved by at most 0.11 eV (10% of its mean size), but for one case whose new search missed the lowest heap, by 2.0 eV.", "doubts": ["Some of these results are doubtful; see the notes after them."], "energies_eV": {"heaped less flat, for the whole cluster (positive if flat is lower)": {"r²SCAN+rVV10": -0.27, "PBEsol": -0.64, "rev-vdW-DF2": -0.3, "HSE06+D3(BJ)": -0.59}, "binding per atom, against lone adatoms": {"r²SCAN+rVV10": 1.82, "PBEsol": 1.91, "rev-vdW-DF2": 1.88, "HSE06+D3(BJ)": 1.74}, "binding of the last atom, against a lone adatom": {"r²SCAN+rVV10": 2.48, "PBEsol": 2.69, "rev-vdW-DF2": 2.54}, "energy per atom over the bulk metal": {"r²SCAN+rVV10": 2.65, "PBEsol": 2.67, "rev-vdW-DF2": 2.55}, "binding per atom, against free atoms": {"r²SCAN+rVV10": 4.93, "PBEsol": 5.7, "rev-vdW-DF2": 5.16, "HSE06+D3(BJ)": 4.58}, "binding against two clusters, of 2 and 2 atoms": {"r²SCAN+rVV10": 2.82, "PBEsol": 3.32, "rev-vdW-DF2": 3.05, "HSE06+D3(BJ)": 2.85}}, "agreement_on_the_sign": {"heaped less flat, for the whole cluster (positive if flat is lower)": "all 4 methods agree", "binding per atom, against lone adatoms": "all 4 methods agree"}, "structures_in_r²SCAN+rVV10": {"surface_cell_ang": [[11.97, 0.0], [-4.98, 11.11]], "flat": {"shape": "planar", "raised_atoms": 0, "distances_between_neighbours_ang": [2.33, 2.35, 2.37, 2.44, 3.29], "each_atom's_nearest_in_the_slab_ang": ["O 2.28", "O 2.04", "O 2.00", "O 2.57, Zr 2.67"], "heights_over_the_clean_slab's_highest_atom_but_H_ang": [1.0, 1.22, 0.92, 1.27], "largest_move_of_a_slab_atom_but_H_ang": 0.81, "bader_charge_e": 0.01, "atoms'_Hirshfeld_moments_muB": [0.3, 1.0, 0.0, 0.6], "moment_of_the_cell_muB": 2.0, "highest_filled_and_lowest_empty_level_on_the_mesh_from_the_vacuum_eV": [-4.91, -4.18], "binding_within_the_cluster_lifted_off_and_frozen_eV": 13.31, "binding_of_that_frozen_cluster_to_the_slab_eV": 6.14, "distance_to_its_periodic_image_ang": 8.7, "atoms_from_its_middle_ang": ["Ir 1.66 0.06 -0.10", "Ir -0.03 1.69 0.12", "Ir -0.01 -1.72 -0.18", "Ir -1.62 -0.02 0.17"], "nearest_slab_atoms_ang": ["O -0.54 -3.46 -1.01", "O -0.06 3.42 -0.95", "O 3.02 -1.08 -1.53", "O -3.38 -0.94 -1.46", "Zr 0.83 -0.63 -2.53", "Zr -2.21 0.69 -2.33", "O -1.16 -1.23 -2.79", "O -0.26 1.23 -2.81", "Zr -2.27 -2.75 -2.07", "Zr 4.06 0.87 -1.96", "Zr 1.13 2.76 -2.62", "O 2.24 0.93 -3.25", "O 1.45 -2.60 -3.06", "O 2.96 2.80 -1.57"]}, "heaped": {"shape": "three-dimensional", "raised_atoms": 1, "distances_between_neighbours_ang": [2.39, 2.42, 2.48, 2.63, 2.66, 2.67], "each_atom's_nearest_in_the_slab_ang": ["Zr 4.15", "O 2.10, O 2.13", "O 2.11", "O 2.13, O 2.14"], "heights_over_the_clean_slab's_highest_atom_but_H_ang": [2.58, 0.73, 1.0, 0.5], "largest_move_of_a_slab_atom_but_H_ang": 0.5, "bader_charge_e": -0.02, "atoms'_Hirshfeld_moments_muB": [-0.1, 0.5, 1.1, 0.2], "moment_of_the_cell_muB": 2.0, "highest_filled_and_lowest_empty_level_on_the_mesh_from_the_vacuum_eV": [-4.67, -3.87], "binding_within_the_cluster_lifted_off_and_frozen_eV": 11.7, "binding_of_that_frozen_cluster_to_the_slab_eV": 8.01, "distance_to_its_periodic_image_ang": 9.6, "atoms_from_its_middle_ang": ["Ir -0.28 0.15 1.38", "Ir -0.85 -1.24 -0.47", "Ir 1.58 -0.28 -0.21", "Ir -0.46 1.38 -0.70"], "nearest_slab_atoms_ang": ["O -1.43 -1.08 -2.48", "O 2.73 -0.97 -1.84", "O -1.02 -3.26 -1.13", "O -0.55 3.46 -1.16", "O -0.69 1.41 -2.83", "Zr 0.60 -0.43 -2.63", "Zr -2.67 0.76 -2.34", "Zr 0.76 2.98 -2.72", "Zr -2.79 -2.72 -2.13", "Zr 3.65 1.05 -2.01", "O -3.83 -0.85 -1.68", "O -3.24 2.88 -1.74"]}}, "states_in_HSE06+D3(BJ)": {"flat": {"moment_of_the_cell_muB": 2.0, "highest_filled_and_lowest_empty_level_on_the_mesh_from_the_vacuum_eV": [-5.25, -3.75]}, "heaped": {"moment_of_the_cell_muB": 2.0, "highest_filled_and_lowest_empty_level_on_the_mesh_from_the_vacuum_eV": [-4.88, -3.4]}, "clean slab": {"band_edges_from_the_vacuum_on_a_2x2_mesh_through_Gamma_eV": [-7.54, -2.34]}, "D3's_part_of_heaped_less_flat_which_can_jump_with_coordination_eV": 0.06}, "lone_adatom": {"binding_against_the_free_atom_eV": {"r²SCAN+rVV10": 3.11, "PBEsol": 3.8, "rev-vdW-DF2": 3.27, "HSE06+D3(BJ)": 2.83}, "in_r²SCAN+rVV10": {"each_atom's_nearest_in_the_slab_ang": ["O 2.07, O 2.21, O 2.25"], "heights_over_the_clean_slab's_highest_atom_but_H_ang": [0.27], "largest_move_of_a_slab_atom_but_H_ang": 0.85, "bader_charge_e": 0.01, "atoms'_Hirshfeld_moments_muB": [0.9], "moment_of_the_cell_muB": 1.0, "highest_filled_and_lowest_empty_level_on_the_mesh_from_the_vacuum_eV": [-4.93, -3.0]}}, "free_atom's_unpaired_electrons": {"r²SCAN+rVV10": 3.0, "PBEsol": 3.0, "rev-vdW-DF2": 3.0, "HSE06+D3(BJ)": 3.0}, "bulk_metal_cohesive_energy_eV": {"r²SCAN+rVV10": 7.58, "PBEsol": 8.38, "rev-vdW-DF2": 7.71}, "clean_slab_in_r²SCAN+rVV10": {"band_edges_from_the_vacuum_on_a_2x2_mesh_through_Gamma_eV": [-6.85, -2.73]}, "other_runs": "Those of the lone adatom, the clean slab and the other references are in this pair's record of two atoms, and each smaller cluster's in its own.", "notes_on_the_results": {"doubts": ["With 1, 2 and 3 Ir a reacted structure lies lower in r²SCAN+rVV10, so the intact ones that the energies use are only metastable."]}, "run_times": ["relaxations with a learned potential, and not DFT, 5 runs (112 atoms): 1 to 19 s each on one shared H100.", "search for a cluster's structures on the learned potential PET-MAD-S v1.6.0 (112 atoms): 807 s on 8 vCPUs (AMD EPYC).", "search for a cluster's structures on the learned potential PET-OMat-S v1.0.0 (112 atoms): 812 s on 8 vCPUs (AMD EPYC).", "r²SCAN+rVV10 points of a first look at a cluster, in the DFT code, 13 runs (112 atoms): 215 to 845 s each on 8 vCPUs (AMD EPYC, AMD EPYC 9755, Intel Xeon).", "r²SCAN+rVV10 points of a first look at a cluster (first steps chosen on PET-MAD-S v1.6.0, corrected to them), in the DFT code, 5 runs (112 atoms): 264 to 688 s each on 8 vCPUs (AMD EPYC, AMD EPYC 9755, Intel Xeon).", "r²SCAN+rVV10 points of a first look at a cluster (first steps chosen on PET-OMat-S v1.0.0, corrected to them), in the DFT code, 5 runs (112 atoms): 312 to 1,269 s each on 8 vCPUs (AMD EPYC, AMD EPYC 9755, Intel Xeon).", "r²SCAN+rVV10 points that relax a cluster (first steps chosen on PET-MAD-S v1.6.0, corrected to them), in the DFT code, 4 runs (112 atoms): 200 to 701 s each on 8 vCPUs (AMD EPYC, AMD EPYC 9755, Intel Xeon).", "r²SCAN+rVV10 points that relax a cluster, in the DFT code, 3 runs (112 atoms): 243 to 365 s each on 8 vCPUs (AMD EPYC 9755).", "r²SCAN+rVV10 points that relax a cluster (first steps chosen on PET-OMat-S v1.0.0, corrected to them), in the DFT code, 2 runs (112 atoms): 425 to 1,929 s each on 8 vCPUs (AMD EPYC 9755, Intel Xeon).", "r²SCAN+rVV10 points that relax a cluster, with the search for lower states (first steps chosen on PET-MAD-S v1.6.0, corrected to them), in the DFT code, 2 runs (112 atoms): 2,456 to 3,224 s each on 16 vCPUs (Intel Xeon).", "r²SCAN+rVV10 points that relax a cluster, with the search for lower states, in the DFT code (112 atoms): 2,439 s on 16 vCPUs (AMD EPYC).", "PBEsol points that relax a cluster, with the search for lower states (first steps chosen on PET-MAD-S v1.6.0, corrected to them), in the DFT code, 2 runs (112 atoms): 365 to 1,578 s each on 16 vCPUs (AMD EPYC, Intel Xeon).", "rev-vdW-DF2 points that relax a cluster, with the search for lower states (first steps chosen on PET-MAD-S v1.6.0, corrected to them), in the DFT code, 2 runs (112 atoms): 432 to 1,767 s each on 16 vCPUs (AMD EPYC).", "HSE06+D3(BJ) single point of a cluster on its slab, with the search for lower states, in the DFT code, 2 runs (112 atoms): 243 to 308 s each on one H100.", "r²SCAN+rVV10 single points of a cluster lifted off its slab, with the search for lower states, in the DFT code, 2 runs (4 atoms): 945 to 1,091 s each on 8 vCPUs (Intel Xeon)."]}